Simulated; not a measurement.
{"formula": "RaUS3", "space_group": "Pnma", "property": "Bader charges", "method": {"name": "r²SCAN+rVV10, with Bader's analysis of the density", "program": "our DFT code", "known_error": "In our tests on over 100 crystals, our DFT code's and VASP's mean charges of an element differed by 0.01 e in the median, and by about 0.3 e at most, in perchlorates, where our DFT code's match a calculation with all the electrons."}, "notes": ["A Bader charge is not an oxidation state: in a salt it's usually smaller, and in an alloy it also counts how the atoms share the space.", "Our own script averages the atoms' charges, and gives any maximum of the density on a bond between two like atoms of a non-metal or metalloid to those atoms.", "The values leave out spin–orbit coupling.", "The remaining notes are on the crystal's structure and ground state.", "Nearly all the compounds of Ra from which the hull is built are copies of like elements' compounds, so a missing competing phase is likelier than usual.", "A partly filled 5f shell has several states in r²SCAN, and a calculation can end in one that is up to 0.1 eV per atom above the lowest, with another gap and another ranking of the magnetic orders.", "The ground state's moments on uranium are the spins alone, without the orbital moments that spin–orbit coupling brings. The real moments on uranium, and their order, may be quite different, or they may vanish.", "r²SCAN puts the filled 5f levels of uranium too high and the empty ones too low, so the real gap may be much wider than r²SCAN's.", "The ground state's two gaps alone don't show whether spin–orbit coupling has inverted the bands.", "With spin–orbit coupling a gap in r²SCAN+rVV10 is usually too narrow, unless the bands are inverted, so it needn't be nearer the real one than the gap without.", "r²SCAN+rVV10 can choose the wrong magnetic order, or give one to a crystal that really has none."], "values": {"mean_charges_e": {"Ra": 1.57, "U": 2.12, "S": -1.23}, "mean_basin_volumes_Å3": {"Ra": 31.6, "U": 19.3, "S": 31.3}}, "structure": {"cell": {"a": 7.517, "b": 10.49, "c": 7.338}, "sites": [["Ra", "4c", 0.0482, 0.25, 0.4885], ["U", "4a", 0, 0, 0], ["S", "4c", 0.4881, 0.25, 0.5723], ["S", "8d", 0.2059, 0.5374, 0.7106]], "relaxed_in": "r²SCAN+rVV10", "starting_structure": "a guess, made by putting other elements into another crystal's structure, with its cell estimated from like compounds, by learned potentials and a fit to DFT's volumes"}, "ground_state": {"method": "r²SCAN+rVV10", "program": "our DFT code", "energy_above_hull_meV_per_atom": 0, "magnetic_order": "ferromagnetic"}, "run_times": {"this_property": ["Our DFT code, r²SCAN+rVV10 single point with Bader charges (20 atoms, 72 k-points, spin-polarised): 13 min on 16 vCPUs (Intel Xeon)."]}}